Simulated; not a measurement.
{"material": "I4/mcm CuAl₂(101) on P6₃/m Si₃N₄(10-10)", "family": "metals on semiconductors and insulators", "design": {"substrate": "Si3N4", "film": "CuAl2", "fit": 1}, "method": "One abrupt interface between two stoichiometric slabs in vacuum, at 0 K, with the film strained to the substrate. Indices are on the axes of each space group's standard setting. Each crystal was relaxed beforehand in r²SCAN+rVV10 in VASP. The learned potential PET-MAD ranked its faces and endings, and with D3 chose the arrangement, and but for magnetic metals and some other magnets set the film's thinning and inner displacements and each slab's far face, which DFT holds as they are. r²SCAN+rVV10 in our DFT code (PAW, 480 eV, dipole correction) relaxed up to 6 Å on each side of the interface, and the same atoms of each slab alone, for up to three pairs of endings. The values are those of the pair with the highest work of separation less the cost of its two cuts, which is the potential's less what the bare slabs gain in DFT. Band edges are those of the unstrained bulk crystals in HSE06, plus any spin–orbit shift from r²SCAN in VASP, lined up by the atoms' potentials in each slab's middle, and followed to the interface along any field there.", "check_against_measurements": {"summary": "The barriers were compared with published measurements on 249 pairs, whatever face was measured and with a pair's two barriers related by its measured gap, and were 0.45 eV off for electrons and 0.53 for holes (root mean square), with the largest misses on wide gaps. Their differences between two substrates under one metal beat predicting none, though for electrons only narrowly without the gaps of over 5 eV, but those between two metals on one substrate didn't: they were 0.44 eV off against 0.38, though 70% of those measured at 0.2 eV or more had the right sign. The works were compared with those of 62 pairs, mostly from liquid drops on ceramics or glass and then raised by 28% (the median by which the solid metals' calculated surface energies exceed their liquids' measured surface tensions), and were 0.76 J/m² too high on average, most of all on nitrides, SiC and diamond, and their differences were worse than predicting none (1.04 against 0.54 J/m²). The dipole is unchecked. Where two metals' barriers were calculated to differ by 0.65 eV or more, the measured difference was typically a third of that, so a ranking of metals is the calculation's, and may not hold in real contacts. The 25 electron barriers that were calculated at 0.6 eV or less, with 1.5 eV or more for holes, were 0.5 eV too low on average. About a fifth of the library was added after this comparison: most of its magnets, ordered alloys and semimetals, every crystal of over 24 atoms, and those with Pr, Nd or a noble gas. Eleven electron barriers with those metals, seven of them Cr's, were then 0.77 eV off, or 0.43 without Cr on BN, which was 2.2 eV too low. Three more were stopped unfinished.", "properties": {"electron barrier": {"bar": "missed, with an error in a change of substrate of 0.63 eV, against a bar of 0.40 and 1.31 for predicting no change", "least_change_taken_as_resolved": "0.65 eV"}, "hole barrier": {"bar": "missed, with an error in a change of substrate of 0.80 eV, against a bar of 0.40 and 1.71 for predicting no change", "least_change_taken_as_resolved": "0.8 eV"}}, "failed": {"a barrier's change between two metals on one substrate": "an error of 0.44 eV, against a bar of 0.40 and 0.38 for predicting no change", "work of separation": "an error in a change of 1.04 J/m², against a bar of 0.45 and 0.54 for predicting no change"}}, "known_limit": "Against measurements of liquid metals on crystals with a gap, this method's works of separation did worse than predicting no change. They are those of ideal, clean faces, and can be many times the measured ones, above all on diamond, SiC and nitrides.", "warnings": ["Nothing tests how far the two crystals would react in time, or whether this interface could be grown. Other faces, endings or oxygen contents can give very different values."], "caution": "Some of these results are doubtful; see the notes after them.", "substrate": {"formula": "Si3N4", "space_group": "P6_3/m", "lattice_lengths_A": [7.597, 7.597, 2.903], "face": "(10-10)", "cells_in_the_ending": 1, "outer_planes_before_relaxing": "Si, N₃ at 0.6 Å, Si at 1.1 Å, Si at 1.5 Å", "on_the_relaxed_bare_face": "each element's outermost atom lies at a depth of 0.0 Å for N and 0.1 Å for Si", "hse06_gap_eV": 5.79, "r2scan_rvv10_gap_without_spin_orbit_coupling_eV": 4.97, "spin_orbit_coupling_included": false, "bare_ionisation_energy_eV": 7.52, "bare_electron_affinity_eV": 1.73}, "film": {"formula": "CuAl2", "space_group": "I4/mcm", "lattice_lengths_A": [5.99, 5.99, 4.791], "face": "(101)", "cells_in_the_ending": 1, "outer_planes_before_relaxing": "Al, Cu at 0.3 Å, Al at 0.7 Å, Al at 1.9 Å", "on_the_relaxed_bare_face": "each element's outermost atom lies at a depth of 0.0 Å for Al and 0.2 Å for Cu", "note": "The lattice lengths are the unstrained crystal's, and the bare levels the strained film's.", "bare_work_function_eV": 4.72}, "fit": "2 cells of CuAl₂(101) on 2 of Si₃N₄(10-10), with [010] along [0001], in 44.1 Å² and 126 atoms; the film is strained by −1.0% and −3.1% in the plane and +2.5% along its normal", "values": {"electron_barrier_eV": 3.76, "hole_barrier_eV": 2.03, "work_of_separation_J_per_m2": 2.4, "shortest_distance_across_A": 1.86, "interface_dipole_eV": -0.78}, "standard_errors": {}, "definitions": {"electron_barrier_eV": "The substrate's conduction edge less the Fermi level.", "hole_barrier_eV": "The Fermi level less the substrate's valence edge.", "work_of_separation_J_per_m2": "The energy to part the interface into two relaxed slabs, with the film still strained.", "shortest_distance_across_A": "The shortest distance between an atom of the substrate and one of the film.", "interface_dipole_eV": "How far joining raises the film's levels against the substrate's, from where a common vacuum level puts them."}, "search": ["the learned potential PET-MAD, with D3's dispersion, relaxed 32 placings, and has a work of separation of 2.47 J/m² for this one", "Si₃N₄ ends, before relaxing and in one cell of its face, in Si, N₃ at 0.6 Å, Si at 1.1 Å, Si at 1.5 Å", "CuAl₂ ends, before relaxing and in one cell of its face, in Al, Cu at 0.3 Å, Al at 0.7 Å, Al at 1.9 Å"], "other_endings": [], "bonding": "shortest distance across 1.86 Å (Al–N, the film's atom first); contacts within 1.17 times their covalent radii and 0.7 Å of both atoms' shortest: Al–N 4.5 per nm² at 1.86 Å, Cu–N 2.3 per nm² at 2.29 Å, Al–Si 2.3 per nm² at 2.37 Å, Cu–Si 2.3 per nm² at 2.43 Å", "structure": {"cell_A": [[5.805, 0.0, 0.0], [0.0, 7.597, 0.0], [0.0, 0.0, 44.8]], "symbols": "Si N N N Si Si N N Si Si N N N Si Si N N N Si Si N N Si Si N N N Si Si N N N Si Si N N Si Si N N N Si Si N N N Si Si N N Si Si N N N Si Si N N N Si Si N N Si Si N N N Si Si N N N Si Si N N Si Si N N N Si Al Cu Al Al Cu Al Al Cu Al Al Cu Al Al Cu Al Al Cu Al Al Cu Al Al Cu Al Al Cu Al Al Cu Al Al Cu Al Al Cu Al Al Cu Al Al Cu Al", "substrate_atoms": 84, "positions_from_the_learned_potential_A": [[0.72, 7.37, 6.76], [2.18, 3.79, 6.58], [2.18, 6.57, 6.7], [0.73, 1.39, 6.89], [2.18, 2.33, 7.29], [2.18, 5.01, 7.66], [0.73, 5.27, 8.61], [2.18, 2.35, 9.05], [0.73, 2.41, 9.99], [0.72, 5.4, 10.35], [2.18, 6.23, 10.79], [0.73, 1.01, 11.01], [0.73, 3.8, 11.01], [2.18, 0.22, 11.5], [0.73, 3.58, 12.74], [2.18, 7.6, 13.22], [2.18, 2.78, 13.24], [0.73, 5.17, 13.44], [2.18, 6.0, 13.89], [2.18, 1.38, 14.26], [0.73, 1.41, 15.21], [2.18, 6.19, 15.61], [0.73, 6.22, 16.56], [0.73, 1.59, 16.93], [2.18, 2.43, 17.38], [0.73, 4.82, 17.58], [0.73, 0.0, 17.6], [2.18, 4.01, 18.08], [0.73, 7.38, 19.32], [2.18, 3.82, 19.79], [2.18, 6.59, 19.86], [0.73, 1.39, 19.95], [2.18, 2.22, 20.4], [2.18, 5.17, 20.88], [0.73, 5.19, 21.85], [2.18, 2.4, 22.1], [0.72, 2.29, 23.02], [0.71, 5.11, 23.6], [2.18, 5.89, 24.18], [0.71, 0.67, 23.65], [0.71, 3.52, 24.2], [2.17, 0.03, 24.33], [3.63, 7.37, 6.76], [5.08, 3.79, 6.58], [5.08, 6.57, 6.7], [3.63, 1.39, 6.89], [5.08, 2.33, 7.29], [5.08, 5.01, 7.66], [3.63, 5.27, 8.61], [5.08, 2.35, 9.05], [3.63, 2.41, 9.99], [3.63, 5.4, 10.35], [5.08, 6.23, 10.79], [3.63, 1.01, 11.01], [3.63, 3.8, 11.01], [5.08, 0.22, 11.5], [3.63, 3.58, 12.74], [5.08, 7.6, 13.22], [5.08, 2.78, 13.24], [3.63, 5.17, 13.44], [5.08, 6.0, 13.89], [5.08, 1.38, 14.26], [3.63, 1.41, 15.21], [5.08, 6.19, 15.61], [3.63, 6.22, 16.56], [3.63, 1.59, 16.93], [5.08, 2.43, 17.38], [3.63, 4.82, 17.58], [3.63, 0.0, 17.6], [5.08, 4.01, 18.08], [3.63, 7.38, 19.32], [5.08, 3.83, 19.79], [5.08, 6.59, 19.86], [3.63, 1.39, 19.95], [5.08, 2.22, 20.39], [5.08, 5.17, 20.88], [3.63, 5.18, 21.86], [5.07, 2.4, 22.1], [3.63, 2.29, 23.02], [3.66, 5.1, 23.61], [5.08, 5.95, 24.15], [3.63, 0.7, 23.72], [3.65, 3.51, 24.22], [5.08, 0.08, 24.42], [1.04, 4.71, 38.22], [5.14, 3.02, 38.03], [4.14, 5.28, 37.72], [0.27, 6.74, 36.41], [5.16, 1.43, 36.04], [0.31, 3.69, 35.73], [4.26, 5.2, 34.48], [5.17, 7.52, 34.14], [4.26, 2.24, 33.84], [0.29, 3.72, 32.56], [5.19, 6.03, 32.24], [3.2, 4.55, 31.92], [4.3, 2.27, 30.76], [5.18, 4.5, 30.27], [4.22, 6.77, 30.05], [3.3, 4.53, 28.5], [5.27, 3.01, 28.24], [0.5, 5.19, 28.08], [4.4, 6.69, 27.07], [5.18, 1.27, 26.56], [3.55, 3.13, 26.03], [3.95, 0.91, 38.22], [2.24, 6.82, 38.03], [1.23, 1.49, 37.72], [3.18, 2.94, 36.41], [2.26, 5.23, 36.04], [3.22, 7.49, 35.73], [1.36, 1.4, 34.48], [2.27, 3.72, 34.14], [1.36, 6.04, 33.84], [3.19, 7.51, 32.56], [2.29, 2.24, 32.24], [0.3, 0.75, 31.92], [1.34, 6.02, 30.65], [2.27, 0.75, 30.39], [1.44, 3.1, 29.94], [0.29, 0.69, 28.87], [2.29, 6.83, 28.45], [3.46, 1.44, 28.39], [0.83, 3.26, 26.04], [2.31, 5.4, 26.37], [1.79, 0.74, 26.57]], "relaxed_positions_A": [[0.72, 7.37, 6.76], [2.18, 3.79, 6.58], [2.18, 6.57, 6.7], [0.73, 1.39, 6.89], [2.18, 2.33, 7.29], [2.18, 5.01, 7.66], [0.73, 5.27, 8.61], [2.18, 2.35, 9.05], [0.73, 2.41, 9.99], [0.72, 5.4, 10.35], [2.18, 6.23, 10.79], [0.73, 1.01, 11.01], [0.73, 3.8, 11.01], [2.18, 0.22, 11.5], [0.73, 3.58, 12.74], [2.18, 7.6, 13.22], [2.18, 2.78, 13.24], [0.73, 5.17, 13.44], [2.18, 6.0, 13.89], [2.18, 1.38, 14.26], [0.73, 1.41, 15.21], [2.18, 6.19, 15.61], [0.73, 6.22, 16.56], [0.73, 1.59, 16.93], [2.18, 2.43, 17.38], [0.73, 4.82, 17.58], [0.73, 0.0, 17.6], [2.18, 4.01, 18.08], [0.73, 7.38, 19.32], [2.18, 3.83, 19.79], [2.18, 6.58, 19.85], [0.72, 1.39, 19.95], [2.18, 2.22, 20.4], [2.18, 5.17, 20.89], [0.73, 5.19, 21.86], [2.17, 2.39, 22.11], [0.71, 2.29, 23.03], [0.71, 5.12, 23.61], [2.18, 5.9, 24.2], [0.71, 0.68, 23.67], [0.71, 3.53, 24.21], [2.16, 0.05, 24.38], [3.63, 7.37, 6.76], [5.08, 3.79, 6.58], [5.08, 6.57, 6.7], [3.63, 1.39, 6.89], [5.08, 2.33, 7.29], [5.08, 5.01, 7.66], [3.63, 5.27, 8.61], [5.08, 2.35, 9.05], [3.63, 2.41, 9.99], [3.63, 5.4, 10.35], [5.08, 6.23, 10.79], [3.63, 1.01, 11.01], [3.63, 3.8, 11.01], [5.08, 0.22, 11.5], [3.63, 3.58, 12.74], [5.08, 7.6, 13.22], [5.08, 2.78, 13.24], [3.63, 5.17, 13.44], [5.08, 6.0, 13.89], [5.08, 1.38, 14.26], [3.63, 1.41, 15.21], [5.08, 6.19, 15.61], [3.63, 6.22, 16.56], [3.63, 1.59, 16.93], [5.08, 2.43, 17.38], [3.63, 4.82, 17.58], [3.63, 0.0, 17.6], [5.08, 4.01, 18.08], [3.63, 7.38, 19.32], [5.08, 3.83, 19.79], [5.08, 6.58, 19.85], [3.63, 1.39, 19.95], [5.08, 2.22, 20.4], [5.08, 5.18, 20.88], [3.63, 5.19, 21.86], [5.07, 2.4, 22.1], [3.63, 2.29, 23.03], [3.65, 5.12, 23.61], [5.08, 5.96, 24.16], [3.62, 0.7, 23.73], [3.65, 3.52, 24.22], [5.07, 0.09, 24.47], [1.09, 4.63, 38.25], [5.19, 2.94, 38.06], [4.18, 5.2, 37.75], [0.32, 6.66, 36.44], [5.21, 1.35, 36.07], [0.36, 3.61, 35.76], [4.31, 5.12, 34.51], [5.21, 7.44, 34.17], [4.3, 2.16, 33.87], [0.34, 3.63, 32.59], [5.24, 5.95, 32.27], [3.24, 4.47, 31.96], [4.36, 2.19, 30.78], [5.2, 4.45, 30.32], [4.26, 6.73, 30.06], [3.31, 4.52, 28.55], [5.3, 3.01, 28.29], [0.44, 5.23, 28.12], [4.35, 6.73, 27.13], [5.17, 1.29, 26.58], [3.57, 3.18, 26.05], [3.99, 0.83, 38.25], [2.29, 6.74, 38.06], [1.28, 1.4, 37.75], [3.22, 2.86, 36.44], [2.3, 5.15, 36.07], [3.26, 7.41, 35.76], [1.41, 1.32, 34.51], [2.31, 3.64, 34.17], [1.4, 5.95, 33.87], [3.24, 7.43, 32.59], [2.34, 2.15, 32.27], [0.34, 0.67, 31.96], [1.38, 5.96, 30.67], [2.3, 0.69, 30.42], [1.46, 3.07, 29.97], [0.27, 0.69, 28.91], [2.28, 6.83, 28.5], [3.4, 1.54, 28.41], [0.81, 3.3, 26.05], [2.28, 5.39, 26.43], [1.78, 0.74, 26.61]], "largest_force_eV_per_A": 0.033}, "notes_on_the_results": {"warnings": ["The slab of Si₃N₄ carries a field, by which its levels are put 0.23 eV higher at the interface than in its middle. The values are less sure for that.", "Alone, the slab of Si₃N₄ has states deep in its gap, as a face that isn't fully reconstructed does. Its bare levels, the dipole and the work may therefore be far from a real surface's, and so may the line-up where the crystals hardly bond."]}, "run_times": ["structure search with the learned potential PET-MAD and D3 (126 atoms): 277 s on 16 vCPUs (Intel Xeon).", "r²SCAN+rVV10 potentials and edges of a bulk crystal in our DFT code (14 atoms): 7 s on 16 vCPUs (AMD EPYC).", "HSE06 band edges of a bulk crystal in our DFT code (14 atoms): 12 s on 16 vCPUs (AMD EPYC).", "r²SCAN+rVV10 relaxation of a slab in our DFT code, 3 runs (42 to 126 atoms): 66 to 231 s each on 16 vCPUs (AMD EPYC, Intel Xeon).", "r²SCAN+rVV10 single point of a slab in our DFT code, 3 runs (42 to 126 atoms): 28 to 221 s each on 16 vCPUs (AMD EPYC)."]}